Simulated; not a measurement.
{"property": "nucleation of a metal on a surface: a small cluster, flat against heaped", "metal": "In", "atoms": 6, "substrate": "a free monolayer of MoS₂, with one top S in 16 missing", "series": ["In clusters on a free monolayer of MoS₂, with one top S in 16 missing, by the number of atoms", "Clusters of 6 atoms on a free monolayer of MoS₂, with one top S in 16 missing, by the metal", "Clusters of 6 In atoms, by the substrate"], "slab": "The sheet has the bulk crystal's lattice, and one atom is held so that it can't drift. Its cell has 47 atoms.", "method": "Plane-wave PAW DFT, with a dipole correction, a 2×2 k-mesh and 0.03 eV of Gaussian smearing, from which the energies are extrapolated to none. r²SCAN+rVV10 (cutoff 450 eV) chose the structures. PBEsol (420 eV) and rev-vdW-DF2 (420 eV) relaxed those again wherever they give a value, with no wider search. All are on r²SCAN+rVV10's lattice. HSE06+D3(BJ) (420 eV) gives single points on r²SCAN+rVV10's structures. In the DFT code each final energy had a search for lower electronic states with collinear spins, which doesn't try every magnetic order. There is no spin–orbit, zero-point or thermal term, and no vibrations were calculated. The free atom is in each method's lowest state, which needn't be the real atom's.", "search": "The learned potentials PET-MAD-S v1.6.0 and PET-OMat-S v1.0.0 (with D3) and a third one relaxed 510 random, grown and altered starts, and any that split or came within 4.3 Å of its periodic image was dropped. r²SCAN+rVV10 at 450 eV on a 1×1 k-mesh shifted off Γ began to relax 21 of their low structures, and went on with 8, of which 4 had the full settings. A potential also chose some of the relaxations' steps, but every structure here ends on DFT's own forces (at most 0.06 eV/Å, or 0.08 in the other relaxed methods).", "definitions": "A cluster is heaped if an atom sits on top of others, or stands over 1.2 Å above one and clearly further from the slab, so an upright one counts. Any other is called flat, and can be tilted, puckered or even three-dimensional. Either may be a saddle. One under which a bond of the slab has parted counts apart, as reacted. Reactions, alloying and defects weren't searched for. But for their difference, the energies are of the lower of flat and heaped, and a positive binding is a gain.", "known_errors": "This method missed our own marks against measurements. In r²SCAN+rVV10, dimers' binding on metals had a median error of 47% (0.09 eV; always guessing the measured median gives 34%), too strong in 6 of 14, with the right sign in 10 of 11 changes over 0.1 eV. Lone atoms' binding, nearly all on metals, had a median error of 26% (0.53 eV; always guessing the measured median gives 15%), too strong in 21 of 26, with the right sign in 48 of 62 changes over 0.1 eV. Whether the flat cluster of six is the lower gave the observed wetting in 50 of 59 pairs, and wrongly said 'wets' in 9 and 'does not wet' in 0, while guessing that metals alone are wetted gets 50. No nitride, silica or passivated face was among these. A search of twice the effort from another seed, on 25 random pairs of this sort, ended over 0.1 eV lower for 8 of 129 structures and as much higher for 1 (by at most 1.2 eV, or 11% of that one's binding against free atoms). It found 6 forms that the first hadn't, and missed 3. With a denser mesh (and a metal one layer thicker) or a wider sheet, the binding per atom of 12 clusters of four against free atoms moved by at most 0.09 eV (2%). Heaped less flat moved by at most 0.11 eV (10% of its mean size), but for one case whose new search missed the lowest heap, by 2.0 eV.", "doubts": ["The lone adatom sits in the cell's one vacancy, so a binding against lone adatoms or smaller clusters sets one cluster on one vacancy against parts that each have their own. It's far weaker than the binding of an atom that arrives over the perfect sheet, and a negative value doesn't mean that the atoms repel.", "Some of these results are doubtful; see the notes after them."], "note": "Its flat form's atoms differ in height by 2.1 Å, so that form isn't a level layer.", "energies_eV": {"heaped less flat, for the whole cluster (positive if flat is lower)": {"r²SCAN+rVV10": 0.05, "PBEsol": 0.03, "rev-vdW-DF2": 0.11, "HSE06+D3(BJ)": 0.25}, "binding per atom, against lone adatoms": {"r²SCAN+rVV10": -0.39, "PBEsol": -0.25, "rev-vdW-DF2": -0.35, "HSE06+D3(BJ)": -0.58}, "binding of the last atom, against a lone adatom": {"r²SCAN+rVV10": -0.55, "PBEsol": -0.37, "rev-vdW-DF2": -0.39}, "binding per atom, against free atoms": {"r²SCAN+rVV10": 2.24, "PBEsol": 2.3, "rev-vdW-DF2": 2.11, "HSE06+D3(BJ)": 2.44}, "binding against two clusters, of 4 and 2 atoms": {"r²SCAN+rVV10": -0.92, "PBEsol": -0.73, "rev-vdW-DF2": -0.69, "HSE06+D3(BJ)": -1.44}, "binding against two clusters, of 3 and 3 atoms": {"r²SCAN+rVV10": -0.81, "PBEsol": -0.68, "rev-vdW-DF2": -0.62}}, "agreement_on_the_sign": {"heaped less flat, for the whole cluster (positive if flat is lower)": "too close to tell, as a value is within 0.05 eV of zero", "binding per atom, against lone adatoms": "all 4 methods agree"}, "structures_in_r²SCAN+rVV10": {"surface_cell_ang": [[12.69, 0.0], [-6.35, 10.99]], "flat": {"shape": "three-dimensional", "raised_atoms": 0, "distances_between_neighbours_ang": [2.93, 2.96, 3.05, 3.09, 3.19, 3.22, 3.27, 3.27, 3.38], "each_atom's_nearest_in_the_slab_ang": ["S 2.89, S 3.11", "Mo 2.82, Mo 2.83, Mo 2.84, S 3.16, S 3.19, S 3.21", "S 2.73", "S 2.76", "S 3.04, S 3.07", "S 2.98, S 3.04, S 3.30"], "heights_over_the_clean_slab's_highest_atom_but_H_ang": [2.48, 0.53, 2.57, 2.61, 2.51, 2.46], "largest_move_of_a_slab_atom_but_H_ang": 0.14, "bader_charge_e": 1.54, "atoms'_Hirshfeld_moments_muB": [0.0, 0.0, 0.0, 0.0, 0.0, 0.0], "moment_of_the_cell_muB": 0.0, "highest_filled_and_lowest_empty_level_on_the_mesh_from_the_vacuum_eV": [-4.02, -3.38], "binding_within_the_cluster_lifted_off_and_frozen_eV": 8.45, "binding_of_that_frozen_cluster_to_the_slab_eV": 5.01, "distance_to_its_periodic_image_ang": 6.4, "atoms_from_its_middle_ang": ["In 2.71 1.67 0.29", "In 0.76 0.36 -1.66", "In -1.72 0.15 0.38", "In -0.20 2.69 0.42", "In 0.80 -1.81 0.31", "In -2.35 -3.06 0.27"], "nearest_slab_atoms_ang": ["S -2.37 0.30 -2.27", "S -0.78 3.04 -2.26", "Mo 2.42 1.23 -3.78", "Mo -0.83 1.24 -3.83", "Mo 0.80 -1.56 -3.75", "S 2.40 3.06 -2.23", "S -0.80 -2.48 -2.21", "S -3.96 -2.45 -2.23", "S 2.38 -2.47 -2.20", "S 3.98 0.32 -2.21", "S -2.37 -5.20 -2.24"]}, "heaped": {"shape": "three-dimensional", "raised_atoms": 1, "distances_between_neighbours_ang": [2.9, 2.96, 2.98, 3.04, 3.05, 3.12, 3.24, 3.51, 3.53, 3.62, 3.66, 3.71], "each_atom's_nearest_in_the_slab_ang": ["Mo 2.87, Mo 2.88, Mo 2.90, S 3.20, S 3.22, S 3.23", "S 2.89", "S 2.79, S 3.02", "S 4.36", "S 2.77", "S 2.72"], "heights_over_the_clean_slab's_highest_atom_but_H_ang": [0.6, 2.74, 2.36, 3.48, 2.68, 2.63], "largest_move_of_a_slab_atom_but_H_ang": 0.11, "bader_charge_e": 1.36, "atoms'_Hirshfeld_moments_muB": [0.0, 0.0, 0.0, 0.0, 0.0, 0.0], "moment_of_the_cell_muB": 0.0, "highest_filled_and_lowest_empty_level_on_the_mesh_from_the_vacuum_eV": [-4.22, -3.79], "binding_within_the_cluster_lifted_off_and_frozen_eV": 8.52, "binding_of_that_frozen_cluster_to_the_slab_eV": 4.9, "distance_to_its_periodic_image_ang": 7.2, "atoms_from_its_middle_ang": ["In 0.37 0.17 -1.82", "In -0.73 -2.00 0.33", "In 2.89 -1.57 -0.05", "In 0.97 0.50 1.07", "In -0.88 2.70 0.27", "In -2.62 0.20 0.21"], "nearest_slab_atoms_ang": ["S -2.78 0.14 -2.50", "S -1.18 2.89 -2.49", "S 1.93 -2.59 -2.47", "Mo 1.96 1.11 -4.01", "Mo -1.22 1.08 -4.03", "S -1.21 -2.60 -2.47", "Mo 0.36 -1.70 -4.03", "S 3.53 0.16 -2.44", "S 1.96 2.91 -2.44"]}}, "states_in_HSE06+D3(BJ)": {"flat": {"moment_of_the_cell_muB": 0.0, "highest_filled_and_lowest_empty_level_on_the_mesh_from_the_vacuum_eV": [-3.99, -3.11]}, "heaped": {"moment_of_the_cell_muB": 0.0, "highest_filled_and_lowest_empty_level_on_the_mesh_from_the_vacuum_eV": [-4.2, -3.57]}, "clean slab": {"band_edges_from_the_vacuum_on_a_3x3_mesh_through_Gamma_eV": [-6.25, -4.62]}, "D3's_part_of_heaped_less_flat_which_can_jump_with_coordination_eV": 0.21}, "lone_adatom": {"binding_against_the_free_atom_eV": {"r²SCAN+rVV10": 2.63, "PBEsol": 2.56, "rev-vdW-DF2": 2.46, "HSE06+D3(BJ)": 3.02}, "in_r²SCAN+rVV10": {"each_atom's_nearest_in_the_slab_ang": ["S 3.29"], "heights_over_the_clean_slab's_highest_atom_but_H_ang": [1.25], "largest_move_of_a_slab_atom_but_H_ang": 0.1, "bader_charge_e": 0.54, "atoms'_Hirshfeld_moments_muB": [0.0], "moment_of_the_cell_muB": 1.0, "highest_filled_and_lowest_empty_level_on_the_mesh_from_the_vacuum_eV": [-5.15, -4.65]}}, "free_atom's_unpaired_electrons": {"r²SCAN+rVV10": 1.0, "PBEsol": 1.0, "rev-vdW-DF2": 1.0, "HSE06+D3(BJ)": 1.0}, "clean_slab_in_r²SCAN+rVV10": {"band_edges_from_the_vacuum_on_a_3x3_mesh_through_Gamma_eV": [-6.02, -4.85]}, "other_runs": "Those of the lone adatom, the clean slab and the other references are in this pair's record of two atoms, and each smaller cluster's in its own.", "notes_on_the_results": {"doubts": ["With 6 In a learned potential gave a lower structure that came too near its periodic image, such as an endless chain, so a larger cell may hold a lower and longer shape.", "The program questioned the state or energy of the lone adatom in HSE06+D3(BJ) (dispersion_reference_change) and the flat cluster in HSE06+D3(BJ) (dispersion_reference_change)."]}, "run_times": ["relaxations with a learned potential, and not DFT, 5 runs (53 atoms): 1 to 18 s each on one shared H100.", "search for a cluster's structures on the learned potential PET-MAD-S v1.6.0 (53 atoms): 375 s on 8 vCPUs (Intel Xeon).", "search for a cluster's structures on the learned potential PET-OMat-S v1.0.0 (53 atoms): 298 s on 8 vCPUs (AMD EPYC).", "r²SCAN+rVV10 points of a first look at a cluster, in the DFT code, 7 runs (53 atoms): 55 to 91 s each on 8 vCPUs (AMD EPYC).", "r²SCAN+rVV10 points of a first look at a cluster (first steps chosen on PET-MAD-S v1.6.0, corrected to them), in the DFT code, 7 runs (53 atoms): 61 to 130 s each on 8 vCPUs (AMD EPYC).", "r²SCAN+rVV10 points of a first look at a cluster (first steps chosen on PET-OMat-S v1.0.0, corrected to them), in the DFT code, 7 runs (53 atoms): 58 to 88 s each on 8 vCPUs (AMD EPYC).", "r²SCAN+rVV10 points that relax a cluster (first steps chosen on PET-OMat-S v1.0.0, corrected to them), in the DFT code, 3 runs (53 atoms): 19 to 40 s each on 8 vCPUs (AMD EPYC).", "r²SCAN+rVV10 points that relax a cluster, in the DFT code, 4 runs (53 atoms): 19 to 227 s each on 8 vCPUs (AMD EPYC).", "r²SCAN+rVV10 points that relax a cluster (first steps chosen on PET-MAD-S v1.6.0, corrected to them), in the DFT code (53 atoms): 98 s on 8 vCPUs (AMD EPYC).", "r²SCAN+rVV10 points that relax a cluster, with the search for lower states (first steps chosen on PET-OMat-S v1.0.0, corrected to them), in the DFT code (53 atoms): 191 s on 16 vCPUs (AMD EPYC).", "r²SCAN+rVV10 points that relax a cluster, with the search for lower states, in the DFT code, 2 runs (53 atoms): 160 to 171 s each on 16 vCPUs (AMD EPYC).", "r²SCAN+rVV10 points that relax a cluster, with the search for lower states (first steps chosen on PET-MAD-S v1.6.0, corrected to them), in the DFT code (53 atoms): 209 s on 16 vCPUs (AMD EPYC).", "PBEsol points that relax a cluster, with the search for lower states (first steps chosen on PET-OMat-S v1.0.0, corrected to them), in the DFT code (53 atoms): 92 s on 16 vCPUs (Intel Xeon).", "rev-vdW-DF2 points that relax a cluster, with the search for lower states (first steps chosen on PET-OMat-S v1.0.0, corrected to them), in the DFT code (53 atoms): 125 s on 16 vCPUs (AMD EPYC).", "HSE06+D3(BJ) single point of a cluster on its slab, with the search for lower states, in the DFT code, 2 runs (53 atoms): 1,482 to 2,911 s each on 32 vCPUs (AMD EPYC 9755).", "r²SCAN+rVV10 single points of a cluster lifted off its slab, with the search for lower states, in the DFT code, 2 runs (6 atoms): 119 to 210 s each on 8 vCPUs (AMD EPYC).", "PBEsol points that relax a cluster, with the search for lower states (first steps chosen on PET-MAD-S v1.6.0, corrected to them), in the DFT code (53 atoms): 136 s on 16 vCPUs (AMD EPYC).", "rev-vdW-DF2 points that relax a cluster, with the search for lower states (first steps chosen on PET-MAD-S v1.6.0, corrected to them), in the DFT code (53 atoms): 120 s on 16 vCPUs (AMD EPYC)."]}